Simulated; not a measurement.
{"formula": "CoTaSe4", "space_group": "Pmn2_1", "property": "Bader charges", "method": {"name": "r²SCAN+rVV10, with Bader's analysis of the density", "program": "our DFT code", "known_error": "In our tests on over 100 crystals, our DFT code's and VASP's mean charges of an element differed by 0.01 e in the median, and by about 0.3 e at most, in perchlorates, where our DFT code's match a calculation with all the electrons."}, "notes": ["Sites are numbered by element in the order of the structure's list, and are given only where an element's atoms differ by 0.05 e or more.", "A Bader charge is not an oxidation state: in a salt it's usually smaller, and in an alloy it also counts how the atoms share the space.", "Our own script averages the atoms' charges, and gives any maximum of the density on a bond between two like atoms of a non-metal or metalloid to those atoms.", "Electrons between the atoms, as in an electride, count as an atom's unless the density has a maximum there.", "The values leave out spin–orbit coupling."], "caution": "The crystal's structure or ground state is in some doubt; see the notes after the results.", "structure": {"cell": {"a": 3.489, "b": 11.709, "c": 12.28}, "sites": [["Co", "2a", 0, 0.0311, 0], ["Co", "2a", 0, 0.2359, 0.4927], ["Ta", "2a", 0, 0.5553, 0.994], ["Ta", "2a", 0, 0.7598, 0.4994], ["Se", "2a", 0, 0.0587, 0.4008], ["Se", "2a", 0, 0.1774, 0.861], ["Se", "2a", 0, 0.3543, 0.1129], ["Se", "2a", 0, 0.3818, 0.632], ["Se", "2a", 0, 0.5588, 0.3818], ["Se", "2a", 0, 0.7097, 0.8627], ["Se", "2a", 0, 0.854, 0.0916], ["Se", "2a", 0, 0.9149, 0.6304]], "relaxed_in": "r²SCAN+rVV10", "starting_structure": "a guess, made by putting other elements into another crystal's structure, and relaxing or resizing it with learned potentials"}, "values": {"mean_charges_e": {"Co": 0.46, "Ta": 1.84, "Se": -0.58}, "charges_of_unlike_sites_e": {"Se1": -0.23, "Se2": -0.7, "Se3": -0.83, "Se4": -0.69, "Se5": -0.84, "Se6": -0.54, "Se7": -0.23, "Se8": -0.55}, "mean_basin_volumes_Å3": {"Co": 10.3, "Ta": 12.9, "Se": 25.5}}, "ground_state": {"method": "r²SCAN+rVV10", "program": "our DFT code", "energy_above_hull_meV_per_atom": 0, "magnetic_order": "none"}, "notes_on_the_results": {"notes": ["The remaining notes are on the crystal's structure and ground state.", "The ground state's bands, in r²SCAN+rVV10, touch or overlap only slightly, and that functional can close a real gap."]}, "run_times": {"this_property": ["Our DFT code, r²SCAN+rVV10 single point with Bader charges (24 atoms, 180 k-points): 82 s on 16 vCPUs (AMD EPYC)."]}}